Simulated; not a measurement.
{"formula": "Fr2NaAl3F12", "space_group": "R-3m", "property": "Bader charges", "method": {"name": "r²SCAN, with Bader's analysis of the density", "program": "our DFT code", "known_error": "In our tests on over 100 crystals, our DFT code's and VASP's mean charges of an element differed by 0.01 e in the median, and by about 0.3 e at most, in perchlorates, where our DFT code's match a calculation with all the electrons."}, "notes": ["A Bader charge is not an oxidation state: in a salt it's usually smaller, and in an alloy it also counts how the atoms share the space.", "Our own script averages the atoms' charges, and gives any maximum of the density on a bond between two like atoms of a non-metal or metalloid to those atoms.", "The values leave out spin–orbit coupling.", "The remaining notes are on the crystal's structure and ground state.", "Nearly all the compounds of Fr from which the hull is built are copies of like elements' compounds, so a missing competing phase is likelier than usual.", "The gap of a halide in r²SCAN is typically 25 to 35% too narrow, by our tests."], "structure": {"cell": {"a": 7.041, "c": 18.478}, "sites": [["Fr", "6c", 0, 0, 0.3784], ["Na", "3a", 0, 0, 0], ["Al", "9d", 0.5, 0, 0.5], ["F", "18h", 0.1246, 0.8754, 0.1742], ["F", "18h", 0.1519, 0.8481, 0.928]], "relaxed_in": "r²SCAN", "starting_structure": "a guess, made by putting other elements into another crystal's structure, with its cell estimated from like compounds, by learned potentials and a fit to DFT's volumes"}, "values": {"mean_charges_e": {"Fr": 0.96, "Na": 0.91, "Al": 2.64, "F": -0.9}, "mean_basin_volumes_Å3": {"Fr": 38.6, "Na": 7.9, "Al": 3.0, "F": 14.2}}, "ground_state": {"method": "r²SCAN", "program": "our DFT code", "energy_above_hull_meV_per_atom": 0, "magnetic_order": "none"}, "run_times": {"this_property": ["Our DFT code, r²SCAN single point with Bader charges (18 atoms, 162 k-points): 37 s on 4 vCPUs (Intel Xeon)."]}}